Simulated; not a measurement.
{"formula": "Bi3CmRu4O14", "space_group": "R-3m", "property": "orbital make-up of the electronic states", "method": {"name": "r²SCAN, with Löwdin's projections of the states", "program": "our DFT code", "known_error": "In our tests on 61 crystals, our DFT code and VASP agreed within 0.05 eV on a centre and 1 point on a share nine times in ten, but another choice of orbitals often changes a share by 10 to 60% of itself, and typically moves a centre by 0.1 eV, or by 0.3 for an early metal's d and 0.7 for a metal's p."}, "notes": ["Our DFT code projects the states on free atoms' orbitals, made orthogonal by Löwdin's method, and our own script averages over energy, so counts and shares are approximate.", "A shell's centre is the mean energy of the middle 80% of its filled states, over all its element's atoms, and its marks are the means around their 10% and 90% points. Its count includes its share of the bonds, so a formally empty shell has one too.", "What a shell has below the lowest energy that is counted, as in the 2s bands of N, O and F, is left out, so its count can be short.", "Energies are from the Fermi level, and states are counted down to −12 eV, or −17 for Bi 6s. A shell may have gaps between its marks, so its centre is a mean and needn't be a level. Weight in a distant band can pull a mark far out, and the centre too.", "In reality the 5f states of Cm are much changed by spin–orbit coupling and by correlation, which are left out, so their figures are only a rough guide.", "Densities of states are of both spins, and are converged to about 5%, except beside narrow peaks and in dips. Those at the Fermi level are averaged over about 0.1 eV, so beside a steep edge they take in its tail.", "The rest of the states lies in shells that aren't named, such as most elements' outer s, or in no orbital, as between the atoms. Most metals' empty p shells aren't projected on, so their neighbours' counts and shares take in part of that weight.", "The d shell of Cm is wide enough to take in part of the neighbours' states, so its weight in the filled states and at the Fermi level can be too high.", "These states are calculated without spin–orbit coupling, which would split Bi 6p.", "The remaining notes are on the crystal's structure and ground state.", "Nearly all the compounds of Cm from which the hull is built are copies of like elements' compounds, so a missing competing phase is likelier than usual.", "Without a U, r²SCAN can turn an insulating oxide or halide with moments into a metal.", "The magnetic orders were compared without spin–orbit coupling, which is strong on Ru, and can change which is lowest.", "r²SCAN can give a metal moments that are too large, or that the real one lacks, and can choose the wrong order."], "caution": "The crystal's structure or ground state is in some doubt; see the notes after the results.", "structure": {"cell": {"a": 7.279, "c": 18.022}, "sites": [["Bi", "9d", 0.5, 0, 0.5], ["Cm", "3a", 0, 0, 0], ["Ru", "3b", 0, 0, 0.5], ["Ru", "9e", 0.5, 0, 0], ["O", "6c", 0, 0, 0.124], ["O", "18h", 0.1356, 0.8644, 0.6938], ["O", "18h", 0.1349, 0.8651, 0.4426]], "relaxed_in": "r²SCAN", "starting_structure": "a guess, made by putting other elements into another crystal's structure, with its cell estimated from like compounds, by learned potentials and a fit to DFT's volumes"}, "values": {"filled_shells": {"Bi 6s": {"electrons_per_atom": 1.8, "centre_eV": -9.62, "lower_mark_eV": -11.6, "upper_mark_eV": -2.5}, "Bi 6p": {"electrons_per_atom": 1.3, "centre_eV": -5.35, "lower_mark_eV": -7.3, "upper_mark_eV": -1.2}, "Cm 6d": {"electrons_per_atom": 1.1, "centre_eV": -5.28, "lower_mark_eV": -8.6, "upper_mark_eV": -2.4}, "Cm 5f": {"electrons_per_atom": 7.1, "centre_eV": -2.35, "lower_mark_eV": -3.7, "upper_mark_eV": -1.6}, "Ru 4d": {"electrons_per_atom": 5.9, "centre_eV": -3.52, "lower_mark_eV": -7.2, "upper_mark_eV": -0.5}, "O 2p": {"electrons_per_atom": 4.9, "centre_eV": -4.64, "lower_mark_eV": -7.1, "upper_mark_eV": -2.3}}, "states_at_the_fermi_level_per_eV_per_atom": 0.26, "mean_states_per_eV_per_atom_in_ranges_from_the_fermi_level": {"−1.5 to 0 eV": 0.44, "−0.3 to 0 eV": 0.27, "0 to 0.3 eV": 0.29, "0 to 1.5 eV": 0.24}, "shares_at_the_fermi_level_percent": {"Ru 4d": 67, "O 2p": 25, "Bi 6p": 4, "Bi 6s": 1, "the rest": 2}, "states_at_the_fermi_level_per_eV_per_atom_of_its_element": {"Bi 6s": 0.027, "Bi 6p": 0.067, "Cm 6d": 0.021, "Cm 5f": 0.012, "Ru 4d": 0.95, "O 2p": 0.1}}, "ground_state": {"method": "r²SCAN", "program": "our DFT code", "energy_above_hull_meV_per_atom": 8, "magnetic_order": "ferrimagnetic", "kind_of_order_is_decided_in_this_method": false}, "notes_on_the_results": {"notes": ["Within 1.5 eV of the Fermi level the density of states, per eV and atom and averaged over about 0.1 eV, is highest (0.84) at −1.40 eV. It stays above half of that from −1.63 to −1.07 eV, which reaches beyond those 1.5 eV. Unaveraged, it is under 0.002, as in a gap or a very light band, from about +1.33 to +1.58 eV.", "The remaining notes are on the crystal's structure and ground state.", "The magnetic order is undecided, since the lowest states are too close to rank with confidence.", "In its magnetic order, a distortion shifts atoms by up to 0.02 Å, which is averaged out in the structure that is given."]}, "run_times": {"this_property": ["Our DFT code, r²SCAN single point with density of states (22 atoms, 7×7×7 k-mesh, 13×13×13 k-mesh for the density of states, spin-polarised): 6.4 min on 16 vCPUs (Intel Xeon)."]}}